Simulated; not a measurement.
{"series": "Reactions of VCl4 in the gas: exchange at V–Cl", "what_changes": "the other molecule", "about": "These values are gathered from the members' own records, and the series may have further members that aren't given here. A pair of members is compared in the methods that have both. The methods disagree on it if two put it in opposite orders, each by more than any stated margin, and it's otherwise too close to tell if one is within that margin. Signs are counted likewise. A percentage is null where the mean size is within the margin. Agreement between methods doesn't show that they're right.", "quantities": [{"quantity": "the reaction's enthalpy at 298 K, in kJ/mol", "methods_and_checks": ["Single points in def2-TZVPD in PySCF, on ωB97X-D3(BJ) structures (or in a few cases ωB97X-V's) that the learned potential OrbMol-v2 proposed, with harmonic thermal terms. Each is one reaction of free molecules in the gas, which was listed by rule, and the pair may react faster in another way. Against measurements on small molecules, ωB97M-V missed three of our five marks. Its reaction enthalpies are off by 7 kJ/mol on average (8%) in 27 cases with no transition metal, which passed, and by 20 (24%) in 14 with one, which missed. Its 16 rates of abstraction are off threefold on average, which passed. Its 12 other rates are off twentyfold, and their changes between like cases by 106%, which missed. The worst are its only two of transition metals: Ti(NMe2)4 with NH3 is ten million times too slow, for no known reason, and Fe(CO)4 with H2, which changes spin, 20,000 times too fast. Its 20 activation energies are off by 7 kJ/mol (42%), which missed. In that order CCSD(T), which lacks that Ti case, is off by 6%, 16%, elevenfold, eightfold and 21%. Four more cases have no calculated rate. Nearly all the rates are of silanes and germanes, and none is of Mo, W, Ru, Rh or Ir, nor of an exchange between centres, a silylation, an addition to an oxo or a transfer of O."], "members": [{"member": "VCl4 + (CH3)2NNH2 → V(CH3N(CH3)NH)Cl3 + HCl", "note": "Its own record has doubts.", "ωB97M-V": -48.3, "PW6B95-D3(BJ)": -40.1, "PBE0-D3(BJ)": -39.7, "r²SCAN-D4": -34.3}, {"member": "VCl4 + (CH3)3CNH2 → V((CH3)3CNH)Cl3 + HCl", "ωB97M-V": -6.2, "PW6B95-D3(BJ)": -1.5, "PBE0-D3(BJ)": -3.6, "r²SCAN-D4": 2.9}, {"member": "VCl4 + Al(C2H5)3 → V(C2H5)Cl3 + Al(C2H5)2Cl", "note": "Its own record has doubts.", "ωB97M-V": -79.3, "PW6B95-D3(BJ)": -71.3, "PBE0-D3(BJ)": -67.8, "r²SCAN-D4": -60.1}, {"member": "VCl4 + Al(CH3)3 → V(CH3)Cl3 + Al(CH3)2Cl", "note": "Its own record has doubts.", "ωB97M-V": -57.8, "PW6B95-D3(BJ)": -48.3, "PBE0-D3(BJ)": -47.6, "r²SCAN-D4": -40.1}, {"member": "VCl4 + Al(N(CH3)2)3 → V(N(CH3)2)Cl3 + Al(N(CH3)2)2Cl", "note": "Its own record has doubts.", "ωB97M-V": -99.2, "PW6B95-D3(BJ)": -95.3, "PBE0-D3(BJ)": -99.8, "r²SCAN-D4": -95.4}, {"member": "VCl4 + AlH(CH3)2 → VHCl3 + Al(CH3)2Cl", "ωB97M-V": -52.1, "PW6B95-D3(BJ)": -38.0, "PBE0-D3(BJ)": -37.4, "r²SCAN-D4": -26.9}, {"member": "VCl4 + AlH3 → VHCl3 + AlH2Cl", "ωB97M-V": -42.7, "PW6B95-D3(BJ)": -29.0, "PBE0-D3(BJ)": -27.8, "r²SCAN-D4": -17.8}, {"member": "VCl4 + AlI3 → VCl3I + AlClI2", "ωB97M-V": -6.1, "PW6B95-D3(BJ)": -9.2, "PBE0-D3(BJ)": -6.7, "r²SCAN-D4": -10.0}, {"member": "VCl4 + BH3 → VHCl3 + BH2Cl", "note": "Its own record has doubts.", "ωB97M-V": 21.5, "PW6B95-D3(BJ)": 32.7, "PBE0-D3(BJ)": 32.4, "r²SCAN-D4": 46.2}, {"member": "VCl4 + CH3CH(CH3)OH → V(CH3CH(CH3)O)Cl3 + HCl", "ωB97M-V": -32.4, "PW6B95-D3(BJ)": -25.2, "PBE0-D3(BJ)": -25.4, "r²SCAN-D4": -27.0}, {"member": "VCl4 + CH3OH → V(CH3O)Cl3 + HCl", "ωB97M-V": -25.9, "PW6B95-D3(BJ)": -18.2, "PBE0-D3(BJ)": -18.5, "r²SCAN-D4": -21.4}, {"member": "VCl4 + H2O2 → V(OOH)Cl3 + HCl", "ωB97M-V": -22.0, "PW6B95-D3(BJ)": -15.9, "PBE0-D3(BJ)": -14.2, "r²SCAN-D4": -25.9}, {"member": "VCl4 + HCOOH → V(HCOO)Cl3 + HCl", "ωB97M-V": 17.4, "PW6B95-D3(BJ)": 21.6, "PBE0-D3(BJ)": 25.3, "r²SCAN-D4": 16.4}, {"member": "VCl4 + HI → VCl3I + HCl", "ωB97M-V": 6.0, "PW6B95-D3(BJ)": -1.2, "PBE0-D3(BJ)": -1.1, "r²SCAN-D4": 1.8}, {"member": "VCl4 + HN(CH3)2 → V(N(CH3)2)Cl3 + HCl", "ωB97M-V": -18.5, "PW6B95-D3(BJ)": -13.3, "PBE0-D3(BJ)": -16.1, "r²SCAN-D4": -12.8}, {"member": "VCl4 + N2H4 → V(NH2NH)Cl3 + HCl", "note": "Its own record has doubts.", "ωB97M-V": -34.2, "PW6B95-D3(BJ)": -25.6, "PBE0-D3(BJ)": -26.8, "r²SCAN-D4": -23.6}, {"member": "VCl4 + Si2Cl6 → V(SiCl3)Cl3 + SiCl4", "ωB97M-V": -1.6, "PW6B95-D3(BJ)": 13.8, "PBE0-D3(BJ)": 19.7, "r²SCAN-D4": 31.7}, {"member": "VCl4 + Si2H6 → V(SiH3)Cl3 + SiH3Cl", "ωB97M-V": -0.3, "PW6B95-D3(BJ)": 16.7, "PBE0-D3(BJ)": 23.4, "r²SCAN-D4": 39.9}, {"member": "VCl4 + Si2H6 → VHCl3 + SiH3SiH2Cl", "ωB97M-V": 34.6, "PW6B95-D3(BJ)": 49.1, "PBE0-D3(BJ)": 49.6, "r²SCAN-D4": 63.7}, {"member": "VCl4 + SiH(CH3)3 → VHCl3 + SiCl(CH3)3", "ωB97M-V": 4.5, "PW6B95-D3(BJ)": 20.9, "PBE0-D3(BJ)": 20.2, "r²SCAN-D4": 33.1}, {"member": "VCl4 + SiH2Cl2 → V(SiHCl2)Cl3 + HCl", "note": "Its own record has doubts.", "ωB97M-V": 91.7, "PW6B95-D3(BJ)": 100.5, "PBE0-D3(BJ)": 98.3, "r²SCAN-D4": 121.5}, {"member": "VCl4 + SiH2Cl2 → VHCl3 + SiHCl3", "ωB97M-V": 25.5, "PW6B95-D3(BJ)": 40.9, "PBE0-D3(BJ)": 40.8, "r²SCAN-D4": 53.0}, {"member": "VCl4 + SiH2I2 → VCl3I + SiH2ClI", "ωB97M-V": -9.5, "PW6B95-D3(BJ)": -13.2, "PBE0-D3(BJ)": -10.3, "r²SCAN-D4": -12.3}, {"member": "VCl4 + SiH3N(CH3)2 → V(N(CH3)2)Cl3 + SiH3Cl", "ωB97M-V": -58.1, "PW6B95-D3(BJ)": -55.5, "PBE0-D3(BJ)": -58.2, "r²SCAN-D4": -55.2}, {"member": "VCl4 + SiH4 → V(SiH3)Cl3 + HCl", "ωB97M-V": 92.5, "PW6B95-D3(BJ)": 103.7, "PBE0-D3(BJ)": 101.3, "r²SCAN-D4": 125.4}, {"member": "VCl4 + SiHCl3 → V(SiCl3)Cl3 + HCl", "note": "Its own record has doubts.", "ωB97M-V": 93.5, "PW6B95-D3(BJ)": 100.9, "PBE0-D3(BJ)": 98.7, "r²SCAN-D4": 121.0}, {"member": "VCl4 + Zn(C2H5)2 → V(C2H5)Cl3 + Zn(C2H5)Cl", "ωB97M-V": -66.8, "PW6B95-D3(BJ)": -59.1, "PBE0-D3(BJ)": -56.1, "r²SCAN-D4": -45.5}], "agreement": {"margin": 4.0, "all methods": {"on_each_member's_sign": {"agree": 23, "disagree": 0, "too_close_to_tell": 4}, "on_each_pair's_order": {"agree": 314, "disagree": 11, "too_close_to_tell": 26}}, "PW6B95-D3(BJ) against ωB97M-V": {"on_each_member's_sign": {"agree": 23, "disagree": 0, "too_close_to_tell": 4}, "on_each_pair's_order": {"agree": 328, "disagree": 2, "too_close_to_tell": 21}, "mean_difference": 7.95, "mean_absolute_difference_as_percent_of_the_mean_size": 23.2, "mean_absolute_difference_in_changes_between_members_as_percent_of_their_mean_size": 12.3}, "PBE0-D3(BJ) against ωB97M-V": {"on_each_member's_sign": {"agree": 23, "disagree": 0, "too_close_to_tell": 4}, "on_each_pair's_order": {"agree": 326, "disagree": 2, "too_close_to_tell": 23}, "mean_difference": 8.39, "mean_absolute_difference_as_percent_of_the_mean_size": 23.4, "mean_absolute_difference_in_changes_between_members_as_percent_of_their_mean_size": 14.4}, "r²SCAN-D4 against ωB97M-V": {"on_each_member's_sign": {"agree": 23, "disagree": 0, "too_close_to_tell": 4}, "on_each_pair's_order": {"agree": 316, "disagree": 10, "too_close_to_tell": 25}, "mean_difference": 15.6, "mean_absolute_difference_as_percent_of_the_mean_size": 43.3, "mean_absolute_difference_in_changes_between_members_as_percent_of_their_mean_size": 28.5}}}, {"quantity": "the enthalpy of the fastest path's highest saddle over the free reactants at 298 K, in kJ/mol", "methods_and_checks": ["Single points in def2-TZVPD in PySCF, on ωB97X-D3(BJ) structures (or in a few cases ωB97X-V's) that the learned potential OrbMol-v2 proposed, with harmonic thermal terms. Each is one reaction of free molecules in the gas, which was listed by rule, and the pair may react faster in another way. Against measurements on small molecules, ωB97M-V missed three of our five marks. Its reaction enthalpies are off by 7 kJ/mol on average (8%) in 27 cases with no transition metal, which passed, and by 20 (24%) in 14 with one, which missed. Its 16 rates of abstraction are off threefold on average, which passed. Its 12 other rates are off twentyfold, and their changes between like cases by 106%, which missed. The worst are its only two of transition metals: Ti(NMe2)4 with NH3 is ten million times too slow, for no known reason, and Fe(CO)4 with H2, which changes spin, 20,000 times too fast. Its 20 activation energies are off by 7 kJ/mol (42%), which missed. In that order CCSD(T), which lacks that Ti case, is off by 6%, 16%, elevenfold, eightfold and 21%. Four more cases have no calculated rate. Nearly all the rates are of silanes and germanes, and none is of Mo, W, Ru, Rh or Ir, nor of an exchange between centres, a silylation, an addition to an oxo or a transfer of O."], "members": [{"member": "VCl4 + (CH3)2NNH2 → V(CH3N(CH3)NH)Cl3 + HCl", "note": "Its own record has doubts.", "ωB97M-V": -22.3, "PW6B95-D3(BJ)": -21.8, "PBE0-D3(BJ)": -30.3, "r²SCAN-D4": -30.3}, {"member": "VCl4 + (CH3)3CNH2 → V((CH3)3CNH)Cl3 + HCl", "ωB97M-V": 36.2, "PW6B95-D3(BJ)": 34.6, "PBE0-D3(BJ)": 24.3, "r²SCAN-D4": 23.6}, {"member": "VCl4 + Al(C2H5)3 → V(C2H5)Cl3 + Al(C2H5)2Cl", "note": "Its own record has doubts.", "ωB97M-V": -21.7, "PW6B95-D3(BJ)": -28.3, "PBE0-D3(BJ)": -24.9, "r²SCAN-D4": -24.2}, {"member": "VCl4 + Al(CH3)3 → V(CH3)Cl3 + Al(CH3)2Cl", "note": "Its own record has doubts.", "ωB97M-V": -17.6, "PW6B95-D3(BJ)": -23.8, "PBE0-D3(BJ)": -20.7, "r²SCAN-D4": -19.2}, {"member": "VCl4 + CH3CH(CH3)OH → V(CH3CH(CH3)O)Cl3 + HCl", "ωB97M-V": 5.7, "PW6B95-D3(BJ)": 6.7, "PBE0-D3(BJ)": -0.5, "r²SCAN-D4": -6.2}, {"member": "VCl4 + CH3OH → V(CH3O)Cl3 + HCl", "ωB97M-V": 15.7, "PW6B95-D3(BJ)": 17.2, "PBE0-D3(BJ)": 10.0, "r²SCAN-D4": 2.8}, {"member": "VCl4 + H2O2 → V(OOH)Cl3 + HCl", "ωB97M-V": 19.7, "PW6B95-D3(BJ)": 18.6, "PBE0-D3(BJ)": 15.3, "r²SCAN-D4": -2.7}, {"member": "VCl4 + HCOOH → V(HCOO)Cl3 + HCl", "ωB97M-V": 18.7, "PW6B95-D3(BJ)": 19.1, "PBE0-D3(BJ)": 14.1, "r²SCAN-D4": 8.6}, {"member": "VCl4 + HI → VCl3I + HCl", "ωB97M-V": 72.8, "PW6B95-D3(BJ)": 57.9, "PBE0-D3(BJ)": 49.4, "r²SCAN-D4": 50.1}, {"member": "VCl4 + HN(CH3)2 → V(N(CH3)2)Cl3 + HCl", "ωB97M-V": 22.7, "PW6B95-D3(BJ)": 25.4, "PBE0-D3(BJ)": 11.9, "r²SCAN-D4": 7.9}, {"member": "VCl4 + N2H4 → V(NH2NH)Cl3 + HCl", "note": "Its own record has doubts.", "ωB97M-V": -23.9, "PW6B95-D3(BJ)": -19.9, "PBE0-D3(BJ)": -34.0, "r²SCAN-D4": -35.2}, {"member": "VCl4 + Si2Cl6 → V(SiCl3)Cl3 + SiCl4", "ωB97M-V": 219.3, "PW6B95-D3(BJ)": 191.8, "PBE0-D3(BJ)": 205.9, "r²SCAN-D4": 216.0}, {"member": "VCl4 + Si2H6 → VHCl3 + SiH3SiH2Cl", "ωB97M-V": 100.3, "PW6B95-D3(BJ)": 93.1, "PBE0-D3(BJ)": 91.6, "r²SCAN-D4": 99.7}, {"member": "VCl4 + SiH(CH3)3 → VHCl3 + SiCl(CH3)3", "ωB97M-V": 72.2, "PW6B95-D3(BJ)": 68.5, "PBE0-D3(BJ)": 65.9, "r²SCAN-D4": 74.1}, {"member": "VCl4 + SiH2Cl2 → V(SiHCl2)Cl3 + HCl", "note": "Its own record has doubts.", "ωB97M-V": 157.4, "PW6B95-D3(BJ)": 149.4, "PBE0-D3(BJ)": 139.9, "r²SCAN-D4": 154.5}, {"member": "VCl4 + SiH2Cl2 → VHCl3 + SiHCl3", "ωB97M-V": 98.3, "PW6B95-D3(BJ)": 88.2, "PBE0-D3(BJ)": 83.7, "r²SCAN-D4": 89.0}, {"member": "VCl4 + SiH2I2 → VCl3I + SiH2ClI", "ωB97M-V": 96.3, "PW6B95-D3(BJ)": 78.3, "PBE0-D3(BJ)": 80.2, "r²SCAN-D4": 87.7}, {"member": "VCl4 + SiH3N(CH3)2 → V(N(CH3)2)Cl3 + SiH3Cl", "ωB97M-V": 18.9, "PW6B95-D3(BJ)": 15.7, "PBE0-D3(BJ)": 15.9, "r²SCAN-D4": 22.0}, {"member": "VCl4 + SiH4 → V(SiH3)Cl3 + HCl", "ωB97M-V": 155.2, "PW6B95-D3(BJ)": 150.0, "PBE0-D3(BJ)": 137.3, "r²SCAN-D4": 148.4}, {"member": "VCl4 + SiHCl3 → V(SiCl3)Cl3 + HCl", "note": "Its own record has doubts.", "ωB97M-V": 175.6, "PW6B95-D3(BJ)": 166.2, "PBE0-D3(BJ)": 157.1, "r²SCAN-D4": 169.5}], "agreement": {"margin": 4.0, "all methods": {"on_each_member's_sign": {"agree": 17, "disagree": 1, "too_close_to_tell": 2}, "on_each_pair's_order": {"agree": 168, "disagree": 4, "too_close_to_tell": 18}}, "PW6B95-D3(BJ) against ωB97M-V": {"on_each_member's_sign": {"agree": 20, "disagree": 0}, "on_each_pair's_order": {"agree": 171, "disagree": 0, "too_close_to_tell": 19}, "mean_difference": -5.63, "mean_absolute_difference_as_percent_of_the_mean_size": 9.7, "mean_absolute_difference_in_changes_between_members_as_percent_of_their_mean_size": 10.2}, "PBE0-D3(BJ) against ωB97M-V": {"on_each_member's_sign": {"agree": 19, "disagree": 0, "too_close_to_tell": 1}, "on_each_pair's_order": {"agree": 172, "disagree": 0, "too_close_to_tell": 18}, "mean_difference": -10.4, "mean_absolute_difference_as_percent_of_the_mean_size": 15.1, "mean_absolute_difference_in_changes_between_members_as_percent_of_their_mean_size": 8.5}, "r²SCAN-D4 against ωB97M-V": {"on_each_member's_sign": {"agree": 17, "disagree": 1, "too_close_to_tell": 2}, "on_each_pair's_order": {"agree": 171, "disagree": 0, "too_close_to_tell": 19}, "mean_difference": -8.17, "mean_absolute_difference_as_percent_of_the_mean_size": 12.7, "mean_absolute_difference_in_changes_between_members_as_percent_of_their_mean_size": 9.8}}}]}